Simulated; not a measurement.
{"series": "Adsorption of the compounds MF4 on α-cristobalite SiO₂(101) with 2.4 OSiMe₃ and 2.4 OH per nm²", "what_changes": "the central atom M", "about": "These values are gathered from the members' own records, and the series may have further members that aren't given here. A pair of members is compared in the methods that have both. The methods disagree on it if two put it in opposite orders, each by more than any stated margin, and it's otherwise too close to tell if one is within that margin. Signs are counted likewise. A percentage is null where the mean size is within the margin. Agreement between methods doesn't show that they're right.", "quantities": [{"quantity": "adsorption energy, in eV", "methods_and_checks": ["Plane-wave PAW DFT, with one adsorbate in a periodic slab's cell. A learned potential proposed the poses, r²SCAN+rVV10 relaxed the best, and the other functionals took its lowest structure, which they relaxed again on metals and left as it was elsewhere, so another form may be lower in them. Each value is for the lowest structure found in which the adsorbate stays whole, counted from the clean slab and the free adsorbate, and is negative for binding. A member that reacted in every start, or in effect in its lowest structure, is missing. Reactions weren't searched for and no barrier was calculated, so a member with no remark on a lower product may be only metastable too. Members can also differ in their cell, as each one's coverage shows, and unlike surfaces in their slab's thickness and in how fully they're ended."], "members": [{"member": "CF4", "note": "0.6 per nm²; no bond to the surface, reaching below the outermost atoms; its class is unchecked against measurements", "r²SCAN+rVV10": -0.31, "rev-vdW-DF2": -0.2, "RPBE-D3": -0.11, "HSE06-D3": -0.17, "ωB97M-V": -0.29}, {"member": "SiF4", "note": "0.6 per nm²; hydrogen-bonded, reaching below the outermost atoms; the search also met a lower product of a reaction, at -0.96 eV in r²SCAN+rVV10; its class is unchecked against measurements", "r²SCAN+rVV10": -0.44, "rev-vdW-DF2": -0.28, "RPBE-D3": -0.23, "HSE06-D3": -0.37, "ωB97M-V": -0.41}, {"member": "SF4", "note": "0.6 per nm²; hydrogen-bonded, reaching below the outermost atoms; the search also met a lower product of a reaction, at -2.50 eV in r²SCAN+rVV10; its class is unchecked against measurements; its own record has a doubt", "r²SCAN+rVV10": -0.51, "rev-vdW-DF2": -0.39, "RPBE-D3": -0.23, "HSE06-D3": -0.38, "ωB97M-V": -0.5}, {"member": "TiF4", "note": "0.6 per nm²; Ti bonded to the surface's O at 2.25 Å, hydrogen-bonded, reaching below the outermost atoms; its class is unchecked against measurements; its own record has a doubt", "r²SCAN+rVV10": -0.86, "rev-vdW-DF2": -0.57, "RPBE-D3": -0.51, "HSE06-D3": -0.8, "ωB97M-V": -0.81}, {"member": "HfF4", "note": "0.6 per nm²; Hf bonded to the surface's O at 2.31 Å, hydrogen-bonded, reaching below the outermost atoms; its class is unchecked against measurements; its own record has a doubt", "r²SCAN+rVV10": -1.24, "rev-vdW-DF2": -0.89, "RPBE-D3": -0.74, "HSE06-D3": -1.16, "ωB97M-V": -1.22}], "agreement": {"margin": 0.05, "all methods": {"on_each_member's_sign": {"agree": 5, "disagree": 0}, "on_each_pair's_order": {"agree": 9, "disagree": 0, "too_close_to_tell": 1}}, "rev-vdW-DF2 against r²SCAN+rVV10": {"on_each_member's_sign": {"agree": 5, "disagree": 0}, "on_each_pair's_order": {"agree": 10, "disagree": 0}, "mean_difference": 0.206, "mean_absolute_difference_as_percent_of_the_mean_size": 30.7, "mean_absolute_difference_in_changes_between_members_as_percent_of_their_mean_size": 28.5}, "RPBE-D3 against r²SCAN+rVV10": {"on_each_member's_sign": {"agree": 5, "disagree": 0}, "on_each_pair's_order": {"agree": 9, "disagree": 0, "too_close_to_tell": 1}, "mean_difference": 0.308, "mean_absolute_difference_as_percent_of_the_mean_size": 45.8, "mean_absolute_difference_in_changes_between_members_as_percent_of_their_mean_size": 32.5}, "HSE06-D3 against r²SCAN+rVV10": {"on_each_member's_sign": {"agree": 5, "disagree": 0}, "on_each_pair's_order": {"agree": 9, "disagree": 0, "too_close_to_tell": 1}, "mean_difference": 0.096, "mean_absolute_difference_as_percent_of_the_mean_size": 14.3, "mean_absolute_difference_in_changes_between_members_as_percent_of_their_mean_size": 9.6}, "ωB97M-V against r²SCAN+rVV10": {"on_each_member's_sign": {"agree": 5, "disagree": 0}, "on_each_pair's_order": {"agree": 10, "disagree": 0}, "mean_difference": 0.026, "mean_absolute_difference_as_percent_of_the_mean_size": 3.9, "mean_absolute_difference_in_changes_between_members_as_percent_of_their_mean_size": 3.9}}}]}